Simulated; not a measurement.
{"film": "amorphous In–Mg oxide (In:Mg = 5:1)", "defect": "an oxygen vacancy", "series": "Oxygen vacancies in amorphous In–Mg oxide (In:Mg = 5:1), from site to site", "method": "Plane-wave PAW DFT in our DFT code, at the one k-point (¼, ¼, ¼) and at the film's own fixed lattice. r²SCAN found the structures, with the middle of a smooth cutoff at 330 eV in the searches and then at 540 eV. HSE06, DD-PBE0 and HISS are single points at those structures, at 510 eV. DD-PBE0 has 1/ε∞ = 0.254 of exact exchange, by the film's calculated ε∞, and HISS is a double range-separated hybrid. An even number of electrons was relaxed without spin, and then tested for a lower magnetic state in r²SCAN, but in the hybrids only at saddles with a narrow gap. \"HSE06, relaxed\" is no single point, but has each structure converged again in HSE06. At each charge DFT relaxed starting structures about the site, and for a full shell that stayed there a learned potential proposed more. The lowest form at the site was taken, which needn't be the lowest in the cell. Where hops were searched, it then settled, step by step, into any lower minimum that it reaches with its electrons kept, either over less than 0.2 eV or, if that minimum is no hop away, by a way no higher than its lowest hop. Values are for the settled form unless they say otherwise. A vacancy lies at that O site of the perfect film which is left over when all O are matched to those by the least movement, so it can move while trapped electrons stay on some of the same metals. An ionised one often settles at another site, and its main level then includes that move. Annealing, which wasn't done, would let an ionised one find lower sites and the glass close up further about it, and so raise its levels. Where no other start held two electrons, some moved metals or an O by 1 to 3 Å to make room for them, and how fast such a form arises is unknown. A hop moves an O or H by over 1.5 Å to another site, or changes what an H is bonded to. It keeps any trapped electrons at every minimum and saddle on its way, and in r²SCAN has a barrier back of at least 0.15 eV. Its barrier is r²SCAN's highest saddle over the start, with no zero-point energy or correction for images. Where it has several, those within 0.1 eV of that one were tested too, and some lower ones, as where its prefactor is large. Its rate adds the waiting time over any of them that lengthens the wait by a quarter or more in some method. An untested one may still be the slowest. A rate is along that one way, and counts no time in any minimum but the start. A hop's end may fall further. A single hop may be undone, so these aren't the activation energies of diffusion. Climbing-image nudged elastic bands (NEBs) ran towards the likeliest neighbouring minima. A saddle was sought at each hump, and any that converged was relaxed down both sides, until saddles, or NEBs with no hump, joined the two ends, or a few rounds had run. The lowest hops found are given, with each sort of end in turn. Rates are from harmonic transition-state theory with quantum modes and no thermal expansion, times Skodje and Truhlar's tunnelling factor for a parabolic barrier. A prefactor is one saddle's rate divided by exp(−barrier/kT), so it includes the zero-point energy, which the barrier leaves out. Every method's rate has r²SCAN's prefactor, in which any other mode within 15 cm⁻¹ of zero counts as 15. The modes are the whole cell's, at the lower cutoff. Structures and charges are r²SCAN's. A metal counts as bonded to O and to H within 2.65 and 2.45 Å for In and 2.65 and 2.45 Å for Mg. A bond to O is broken or made if it passes that by 0.15 Å on both sides. Coordinates are in Å from the O, the vacant site, the H or the middle of two H.", "film's_making": "The film is modelled by 6 cubic and periodic cells of 145 atoms, with no surface and no hydrogen of their own. They're fully oxidised (In at +3, Mg at +2), so no cation dopes them, and they have no carriers. A learned potential cooled each from a melt, at 30 K/ps from 1,900 to 700 K, at no pressure. Its cations began mixed at random, and cells so small can't show whether they would separate. 2 more of this film's cells were dropped for beginning to crystallise. r²SCAN relaxed the cells to zero pressure, though a cube keeps a shear stress, mostly of 1 to 2 GPa, and aged them: it put a vacancy (neutral, and +2) or a proton at each O, or a hydride beside each metal atom, relaxed, undid that and relaxed again, and kept forms that were over 0.04 eV lower with no O–O or metal–metal bond. A wider search can still find lower ones. A sputtered or ALD film isn't made so, and its structure may differ.", "known_errors": "A random sample of defects was repeated, across some tens of amorphous oxides of In or Sn with various other cations. At the same structures, 55 r²SCAN barriers differed in VASP by 0.04 eV (root mean square; 5% of their mean). Against the RPA at the same structures, 227 barriers differed by 14% of their mean in r²SCAN, 8% in HSE06, 7% in DD-PBE0 and 18% in HISS (root mean squares). On average r²SCAN's were 7% lower, and HISS's 7% higher. The following tests are of the same methods in amorphous In–Ga–Zn oxides, and not in this film. At 34 sites r²SCAN's search was repeated with twice the effort and another seed. Of their 50 lowest barriers, 37 stayed within 0.05 eV. The rest moved by a median of 24%, and three several-fold, mostly as the defect began in another form. At the full cutoff and with opposite finite differences, 12 hops' r²SCAN prefactors moved by 0.08 of a decade (root mean square; 20%), but the harmonic approximation itself wasn't tested. Converged again in cells eight times as large, in r²SCAN at the lower cutoff, 61 barriers moved by 0.10 eV (root mean square; 12% of their mean), and most where the defect rearranges the film widely. Nine more had saddles whose filled level lay over r²SCAN's conduction edge or within 0.3 eV of it, and at least four of those ionised. Even with their electrons kept at the defect, the nine fell by 25% on average (17% in HSE06 at those structures), and two by over 75%. ", "lab_check": "Nothing that this method gives for defects in this film has been checked against measurements. Against six measured amorphous oxides with Sn or Mg, HSE06's gaps were on average 31% too narrow, and HISS's and DD-PBE0's 12 and 15% off (root mean squares). What follows is of the same method in oxides of In, Ga and Zn alone. We found no measured barrier or rate that is known to be this defect's, so these values are unchecked. Models of films' anneals and transistors' drift that were built on like calculations have missed their tests against measurements.", "cell": {"atoms": "In50 Mg10 O85", "side_Å": 12.32, "film's_density_g/cm³": 6.47}, "site": "cell 3, site 134 (In3Mg), an O that was chosen at random, apart from its cell's others", "charges": [{"charge": "+2", "start": {"vacant_O_site_in_the_perfect_film": {"its_metals_(and_how_many_O_each_has)": "In at 2.12 Å (6 O), Mg at 2.18 Å (6 O), In at 2.27 Å (6 O), In at 2.28 Å (6 O)", "Bader_charge_e": -1.35, "electron's_potential_energy_over_the_mean_at_O_eV": 0.57}}, "search": "11 relaxations at neighbouring places, 10 NEBs and 10 saddles", "hops": [{"hop": "the vacancy moves", "saddles_on_the_way": 2, "film's_change": {"furthest_move": "O by 2.70 Å", "move_over_0.5_Å": "3 O and 1 In", "bonds_broken": "7 In–O and 1 Mg–O", "bonds_made": "6 In–O and 1 Mg–O"}, "saddle": {"its_unstable_mode_moves_most": "O", "moving_O's_metals": "Mg at 2.01 Å (5 O), In at 2.12 Å (6 O), In at 2.16 Å (6 O)", "atoms_within_3.5_Å_of_the_moving_O_xyz": "O 0.00 0.00 0.00; Mg 0.57 0.88 -1.72; In -0.77 -1.80 -0.79; In -0.32 -0.39 2.10; O -1.04 -0.15 -2.37; O 1.82 -0.32 2.11; O -0.93 -2.24 1.42; O 2.20 1.70 -0.76; In 3.00 0.17 0.40; O -2.52 0.39 1.77; In -2.74 0.65 -1.35; In -1.47 2.35 1.47; O -2.89 -1.28 -0.63; O -0.08 1.60 2.83", "imaginary_wavenumber_cm⁻¹": 69}, "end": {"metals_about_the_emptied_site": "In2Mg2"}, "end_over_the_start_eV": {"r²SCAN": 0.72, "HSE06": 0.91, "DD-PBE0": 0.91, "HISS": 1.1, "HSE06, relaxed": 0.88}, "barrier_eV": {"r²SCAN": 0.98, "HSE06": 1.12, "DD-PBE0": 1.12, "HISS": 1.29, "HSE06, relaxed": 1.09}, "barrier's_range_across_methods": {"eV": 0.31, "percent_of_their_mean": 28}, "zero-point_change_eV": -0.07, "rates": {"100 °C": {"prefactor_THz": 650.0, "log10_of_the_rate_per_second": {"r²SCAN": 1.6, "HSE06": -0.3, "DD-PBE0": -0.3, "HISS": -2.6, "HSE06, relaxed": 0.0}, "range_in_decades": 4.2}, "250 °C": {"prefactor_THz": 540.0, "log10_of_the_rate_per_second": {"r²SCAN": 5.3, "HSE06": 3.9, "DD-PBE0": 3.9, "HISS": 2.3, "HSE06, relaxed": 4.2}, "range_in_decades": 3.0}, "400 °C": {"prefactor_THz": 500.0, "log10_of_the_rate_per_second": {"r²SCAN": 7.4, "HSE06": 6.3, "DD-PBE0": 6.3, "HISS": 5.0, "HSE06, relaxed": 6.5}, "range_in_decades": 2.3}}}, {"hop": "the vacancy moves", "saddles_on_the_way": 3, "film's_change": {"furthest_move": "O by 3.28 Å", "move_over_0.5_Å": "5 O and 2 In", "bonds_broken": "8 In–O", "bonds_made": "9 In–O and 1 Mg–O"}, "saddle": {"its_unstable_mode_moves_most": "O", "moving_O's_metals": "Mg at 2.03 Å (5 O), In at 2.20 Å (6 O), In at 2.58 Å (6 O)", "atoms_within_3.5_Å_of_the_moving_O_xyz": "O 0.00 0.00 0.00; Mg 0.15 -0.52 -1.96; In -1.70 0.99 0.98; In 1.40 2.14 -0.34; O 0.19 1.51 -2.16; In 2.20 -1.53 0.14; O 0.89 -2.27 -1.27; O -0.61 2.68 0.17; O -0.66 0.24 2.70; O 1.09 -1.77 1.91; In -1.00 -1.74 1.99; O 2.44 1.32 1.38; O -1.54 -1.42 -2.55; In 1.48 0.07 2.99; O -2.99 1.23 -0.86; O -3.00 -0.98 1.35; In -1.55 2.56 -1.78", "imaginary_wavenumber_cm⁻¹": 164}, "end": {"metals_about_the_emptied_site": "In3Mg"}, "end_over_the_start_eV": {"r²SCAN": 0.7, "HSE06": 0.91, "DD-PBE0": 0.91, "HISS": 1.14, "HSE06, relaxed": 0.88}, "barrier_eV": {"r²SCAN": 1.97, "HSE06": 2.28, "DD-PBE0": 2.29, "HISS": 2.68, "HSE06, relaxed": 2.24}, "barrier's_range_across_methods": {"eV": 0.72, "percent_of_their_mean": 31}, "zero-point_change_eV": -0.15, "rates": {"100 °C": {"prefactor_THz": 69000.0, "log10_of_the_rate_per_second": {"r²SCAN": -9.7, "HSE06": -14.0, "DD-PBE0": -14.1, "HISS": -19.4, "HSE06, relaxed": -13.4}, "range_in_decades": 9.7}, "250 °C": {"prefactor_THz": 42000.0, "log10_of_the_rate_per_second": {"r²SCAN": -2.3, "HSE06": -5.4, "DD-PBE0": -5.5, "HISS": -9.2, "HSE06, relaxed": -5.0}, "range_in_decades": 6.9}, "400 °C": {"prefactor_THz": 34000.0, "log10_of_the_rate_per_second": {"r²SCAN": 1.8, "HSE06": -0.6, "DD-PBE0": -0.6, "HISS": -3.6, "HSE06, relaxed": -0.3}, "range_in_decades": 5.4}}, "notes": ["Its prefactor is unusually large, as the modes are much softer at the saddle. The harmonic rate may be too high, or another of its saddles may limit it."]}, {"hop": "the vacancy moves", "saddles_on_the_way": 3, "film's_change": {"furthest_move": "O by 3.16 Å", "move_over_0.5_Å": "4 O and 2 In", "bonds_broken": "8 In–O", "bonds_made": "7 In–O and 2 Mg–O"}, "saddle": {"its_unstable_mode_moves_most": "O", "moving_O's_metals": "In at 2.10 Å (5 O), In at 2.15 Å (6 O), In at 2.36 Å (6 O), In at 2.60 Å (6 O)", "atoms_within_3.5_Å_of_the_moving_O_xyz": "O 0.00 0.00 0.00; In -1.17 0.84 -1.53; In 0.96 -1.67 -0.96; In 0.91 -0.31 2.15; O -1.31 0.49 2.02; O 0.52 -2.14 1.27; In -1.72 -1.50 1.24; O 0.45 -0.13 -2.57; In -0.26 2.40 1.36; O -1.08 2.77 -0.60; Mg 2.18 0.87 -2.03; O 2.87 -0.77 -1.04; O 1.20 1.71 2.74; O -3.23 0.78 -0.99", "imaginary_wavenumber_cm⁻¹": 168}, "end": {"metals_about_the_emptied_site": "In4"}, "end_over_the_start_eV": {"r²SCAN": 1.31, "HSE06": 1.62, "DD-PBE0": 1.63, "HISS": 2.04, "HSE06, relaxed": 1.58}, "barrier_eV": {"r²SCAN": 2.24, "HSE06": 2.52, "DD-PBE0": 2.53, "HISS": 2.95, "HSE06, relaxed": 2.47}, "barrier's_range_across_methods": {"eV": 0.71, "percent_of_their_mean": 28}, "zero-point_change_eV": -0.13, "rates": {"100 °C": {"prefactor_THz": 33000.0, "log10_of_the_rate_per_second": {"r²SCAN": -13.7, "HSE06": -17.5, "DD-PBE0": -17.7, "HISS": -23.4, "HSE06, relaxed": -16.9}, "range_in_decades": 9.7}, "250 °C": {"prefactor_THz": 22000.0, "log10_of_the_rate_per_second": {"r²SCAN": -5.2, "HSE06": -7.9, "DD-PBE0": -8.0, "HISS": -12.1, "HSE06, relaxed": -7.5}, "range_in_decades": 6.9}, "400 °C": {"prefactor_THz": 18000.0, "log10_of_the_rate_per_second": {"r²SCAN": -0.5, "HSE06": -2.6, "DD-PBE0": -2.7, "HISS": -5.8, "HSE06, relaxed": -2.3}, "range_in_decades": 5.4}}, "notes": ["Its prefactor is unusually large, as the modes are much softer at the saddle. The harmonic rate may be too high, or another of its saddles may limit it."]}]}, {"charge": "0", "start": {"vacant_O_site_in_the_perfect_film": {"its_metals_(and_how_many_O_each_has)": "In at 2.12 Å (6 O), Mg at 2.18 Å (6 O), In at 2.27 Å (6 O), In at 2.28 Å (6 O)", "Bader_charge_e": -1.35, "electron's_potential_energy_over_the_mean_at_O_eV": 0.57}, "trapped_electrons": {"of_the_highest_filled_level": "In with 4 O has 24% (and gains 0.78 e), In with 5 O has 5% (and gains 0.15 e)", "closest_of_those_metals": "In–In at 2.86 Å, against 2.91 in the perfect film"}}, "search": "12 relaxations at neighbouring places, 8 NEBs and 10 saddles", "ionising": "It can give electrons to the conduction band. In r²SCAN the lowest such way found has its top 0.09 eV over the start. That is only an upper bound, and has no rate, since the band lies well over its true edge at this k-point.", "hops": "None with a converged saddle and its electrons trapped all the way was found within about 3.5 eV, which doesn't show that there is none.", "notes": ["The search went on past any minimum in which its electrons stayed on the same two metals, or in the same lone pair of a Sn, Sb or Ge, and counted that as its own site."]}], "note_on_the_runs": "A run of rough relaxations has up to four, with the time of all and the steps of the longest.", "run_times": ["rough r²SCAN relaxations of a search, in our DFT code, 6 runs (144 atoms): 284 to 1,259 s each on 4 vCPUs (AMD EPYC, Intel Xeon).", "rough r²SCAN bands, with their saddles and descents, in our DFT code, 18 runs (144 atoms): 267 to 2,264 s each on 4 vCPUs (AMD EPYC, Intel Xeon).", "r²SCAN saddle search and single point, in our DFT code, 4 runs (144 atoms): 220 to 562 s each on 8 vCPUs (AMD EPYC, Intel Xeon).", "single points in HSE06, DD-PBE0, HISS, with the search for lower states, in our DFT code, 6 runs (144 atoms): 36 to 79 s each on one H100.", "HSE06 saddle search and single point, in our DFT code, 3 runs (144 atoms): 28 to 35 s each on one H100.", "r²SCAN relaxation and single point, in our DFT code, 3 runs (144 atoms): 176 to 306 s each on 8 vCPUs (AMD EPYC, Intel Xeon).", "HSE06 relaxation and single point, in our DFT code, 3 runs (144 atoms): 19 to 21 s each on one H100.", "the whole cell's rough r²SCAN force constants, by finite differences, in our DFT code, 4 runs (144 atoms): 136 to 152 s each on one H100."]}